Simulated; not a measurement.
{"series": "A film of wurtzite Al₀.₆₇Sc₀.₃₃N (0001), 8 cation planes thick, at the polar bulk's lattice, between two like electrodes, polarised upwards, with one added H atom in the layer of cation plane 6", "what_changes": "both electrodes", "about": "These values are gathered from the members' own records, and the series may have further members that aren't given here. A pair of members is compared in the methods that have both. The methods disagree on it if two put it in opposite orders, each by more than any stated margin, and it's otherwise too close to tell if one is within that margin. Signs are counted likewise. A percentage is null where the mean size is within the margin. Agreement between methods doesn't show that they're right.", "quantities": [{"quantity": "the energy to make the defect, in eV, against half of H₂", "methods_and_checks": ["Each is a shorted, periodic stack at 0 K, relaxed in r²SCAN+rVV10 in VASP from one domain, with interfaces that the learned potential PET-MAD proposed. The other methods are single points on that structure. The electrodes are strained onto the film, by amounts and in cells that can differ between members. An alloy is one ordered arrangement. A stack with an electrode of pure Fe, Co or Ni has collinear spin, and any other has no spin, even if it's magnetic. A defect can trade electrons with the electrodes, and a charged one is then a sheet of charge, which can cost more than a dilute one would. These energies have no measured values to be checked against. Faces of nearly the same energy can have very different barriers, and the search can miss a lower one. Between HfO₂, Hf₀.₅Zr₀.₅O₂ and ZrO₂ on one electrode, beyond the usual shift between those films, 30% of the barriers differed by over 0.25 eV (14% of their mean), and the worst by 2.5 eV, which can reverse the change on switching. So such a difference may come from the face that was found, and not from the film or electrode."], "members": [{"member": "Pt(111)", "note": "There is one in 55 Å², and the atom is 11.4 Å above the bottom cation plane. Its cell has 55 Å², with an electrode strained by up to 2%.", "r²SCAN+rVV10": 0.4, "PBEsol": 0.29, "LDA": 0.16, "RPBE": 0.59}, {"member": "Ti-ended TiN(111)", "note": "There is one in 55 Å², and the atom is 11.4 Å above the bottom cation plane. Its cell has 55 Å², with an electrode strained by up to 6%.", "r²SCAN+rVV10": 1.2, "PBEsol": 0.98, "LDA": 0.86, "RPBE": 1.25}], "agreement": {"margin": 0.05, "all methods": {"on_each_member's_sign": {"agree": 2, "disagree": 0}, "on_each_pair's_order": {"agree": 1, "disagree": 0}}, "PBEsol against r²SCAN+rVV10": {"on_each_member's_sign": {"agree": 2, "disagree": 0}, "on_each_pair's_order": {"agree": 1, "disagree": 0}, "mean_difference": -0.165, "mean_absolute_difference_as_percent_of_the_mean_size": 20.6, "mean_absolute_difference_in_changes_between_members_as_percent_of_their_mean_size": 13.7}, "LDA against r²SCAN+rVV10": {"on_each_member's_sign": {"agree": 2, "disagree": 0}, "on_each_pair's_order": {"agree": 1, "disagree": 0}, "mean_difference": -0.29, "mean_absolute_difference_as_percent_of_the_mean_size": 36.2, "mean_absolute_difference_in_changes_between_members_as_percent_of_their_mean_size": 12.5}, "RPBE against r²SCAN+rVV10": {"on_each_member's_sign": {"agree": 2, "disagree": 0}, "on_each_pair's_order": {"agree": 1, "disagree": 0}, "mean_difference": 0.12, "mean_absolute_difference_as_percent_of_the_mean_size": 15.0, "mean_absolute_difference_in_changes_between_members_as_percent_of_their_mean_size": 17.5}}}]}